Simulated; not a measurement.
{"material": "amorphous Ge₂₉Sb₂₄Te₄₇", "family": "chalcogenide glasses", "design": {"Ge": 29, "As": 0, "Sb": 24, "Si": 0, "Ga": 0, "chalcogens": {"Te": 100}}, "nominal_atomic_percent": {"Ge": 29, "Sb": 24, "Te": 47.0}, "method": "One small cell of this glass, which a learned potential quenched from the melt. r²SCAN-D3 in the DFT code relaxed the atoms without spin, in a cell whose volume the potential had set, and HSE06 was run on the result. A gap lies between a cell's highest filled and lowest empty levels at Γ. The gap without tail states leaves about four orbitals per hundred atoms out of each band. The formation energy is from the elements' crystals, with no correction. The quench is many orders of magnitude faster than any real melt's, and the glass has no hydrogen or pores, so a deposited film may be denser or lighter. This composition may crystallise or unmix when it is really melted. In tests r²SCAN-D3 lowered the potential's resting cells by 20 to 75 meV/atom, so the potential's structures are approximate.", "check_against_measurements": "None of these values has been checked against measurements.", "atoms_in_the_cell": {"Ge": 24, "Sb": 20, "Te": 39}, "shows_crystalline_order": false, "formation_energy_ev_per_atom": 0.042, "r2scan_gap_ev": 0.221, "r2scan_gap_without_tail_states_ev": 1.066, "hse06_gap_ev": 0.345, "hse06_gap_without_tail_states_ev": 1.339, "relaxation": {"converged": true, "steps": 28, "energy_change_ev": -2.895, "largest_force_left_ev_per_angstrom": 0.053}, "structure_from_the_learned_potential": {"cubic_cell_side_angstrom": 13.84, "positions_angstrom": {"Ge": [[10.458, 0.75, 9.8], [1.098, 13.815, 3.092], [4.206, 9.724, 12.013], [6.893, 7.571, 10.296], [8.301, 12.61, 3.326], [0.15, 12.376, 10.137], [5.809, 12.09, 2.851], [12.471, 1.557, 1.622], [1.964, 11.578, 3.92], [4.653, 2.912, 6.655], [10.112, 13.459, 7.603], [6.316, 12.969, 6.645], [1.965, 3.369, 13.148], [4.8, 6.444, 7.211], [2.451, 0.306, 7.588], [11.742, 11.825, 2.832], [8.052, 5.248, 2.55], [12.97, 6.816, 8.904], [0.002, 9.706, 6.696], [9.199, 8.852, 2.971], [6.228, 10.143, 13.458], [6.969, 9.067, 1.86], [12.967, 5.128, 12.854], [8.253, 0.813, 6.483]], "Sb": [[9.25, 1.296, 3.955], [2.343, 11.614, 6.601], [0.786, 5.049, 7.587], [4.903, 10.559, 7.449], [9.198, 7.083, 13.25], [2.663, 4.16, 1.818], [3.43, 13.344, 12.879], [2.333, 7.518, 4.447], [3.595, 10.365, 2.117], [13.023, 2.603, 7.349], [9.654, 1.376, 0.945], [0.123, 3.762, 3.132], [13.74, 6.036, 5.074], [12.988, 6.036, 1.568], [7.613, 2.802, 8.16], [3.831, 2.116, 11.617], [11.367, 6.626, 11.238], [11.112, 10.287, 9.339], [6.575, 1.356, 1.291], [9.703, 4.831, 8.179]], "Te": [[10.011, 4.494, 0.955], [9.564, 10.744, 4.773], [4.401, 7.328, 11.062], [2.098, 2.13, 5.734], [5.644, 9.664, 4.196], [1.461, 5.521, 11.715], [4.768, 13.743, 4.624], [12.812, 8.854, 12.222], [12.683, 12.104, 7.623], [9.163, 6.684, 4.409], [13.284, 2.439, 12.928], [7.073, 7.725, 7.676], [2.691, 8.016, 7.477], [11.96, 0.218, 4.427], [11.523, 3.258, 9.761], [1.931, 6.96, 1.428], [4.435, 5.56, 4.765], [1.081, 1.089, 9.699], [4.291, 4.473, 8.854], [8.007, 5.331, 11.016], [11.07, 8.81, 1.146], [9.496, 12.251, 0.983], [4.946, 0.642, 8.439], [2.039, 10.277, 13.407], [3.24, 0.869, 1.592], [8.156, 9.531, 11.678], [11.611, 12.892, 11.447], [6.231, 6.639, 1.222], [11.451, 8.2, 7.178], [6.772, 3.2, 3.657], [13.727, 9.897, 3.902], [13.548, 12.938, 0.945], [8.675, 11.45, 8.534], [4.055, 11.497, 10.047], [6.225, 12.801, 13.091], [8.062, 1.38, 10.555], [11.014, 3.9, 5.726], [5.763, 3.343, 13.314], [0.627, 8.818, 9.877]]}}, "structure_relaxed_by_dft": {"cubic_cell_side_angstrom": 13.84, "positions_angstrom": {"Ge": [[10.513, 0.931, 10.087], [1.095, 13.673, 2.896], [4.213, 9.685, 12.048], [7.032, 7.483, 10.299], [8.328, 12.627, 3.09], [0.133, 12.52, 9.86], [5.908, 11.835, 3.287], [12.733, 1.055, 1.994], [1.961, 11.635, 4.156], [5.272, 3.311, 6.986], [10.004, 13.608, 7.96], [6.278, 13.368, 6.679], [1.958, 3.373, 13.013], [4.742, 7.114, 7.406], [2.576, 0.391, 7.502], [11.615, 11.472, 2.456], [7.81, 5.211, 2.466], [13.322, 6.833, 8.761], [13.715, 9.747, 6.754], [8.564, 8.822, 2.93], [6.29, 10.219, 13.25], [6.314, 9.051, 1.698], [13.114, 5.326, 12.877], [8.413, 0.932, 6.477]], "Sb": [[9.333, 1.431, 3.952], [2.495, 11.581, 6.884], [1.013, 4.096, 7.158], [5.297, 10.952, 7.514], [9.207, 6.917, 13.369], [2.818, 3.846, 1.73], [3.24, 13.248, 12.771], [2.397, 7.299, 4.278], [3.878, 10.148, 2.657], [12.512, 2.374, 6.91], [9.487, 1.393, 0.437], [0.076, 3.851, 2.679], [0.122, 5.635, 4.908], [13.387, 6.423, 1.473], [7.736, 2.784, 8.226], [3.762, 2.038, 11.563], [11.344, 6.763, 11.466], [11.18, 10.347, 9.31], [6.623, 1.263, 1.211], [9.455, 5.035, 8.199]], "Te": [[9.945, 4.547, 1.06], [9.435, 10.683, 4.548], [4.502, 7.275, 11.068], [2.295, 2.138, 5.557], [5.875, 9.788, 5.017], [1.498, 5.523, 11.523], [4.922, 0.074, 4.513], [12.738, 8.937, 12.538], [12.366, 12.351, 7.561], [8.668, 6.679, 4.412], [13.211, 2.66, 12.991], [7.526, 7.483, 7.707], [1.72, 7.846, 7.41], [11.707, 13.609, 4.29], [11.692, 3.243, 9.5], [2.425, 6.763, 1.341], [4.732, 5.91, 4.946], [1.079, 1.203, 9.505], [4.229, 4.866, 8.829], [8.117, 5.18, 10.891], [10.572, 8.738, 1.277], [9.432, 12.263, 0.698], [4.967, 0.936, 8.498], [2.425, 10.188, 0.104], [3.239, 0.761, 1.654], [8.223, 9.473, 11.607], [11.846, 13.054, 11.48], [6.001, 6.513, 1.0], [11.388, 8.264, 7.276], [6.656, 3.13, 3.503], [13.801, 9.887, 4.059], [13.707, 12.539, 0.798], [8.667, 11.516, 8.631], [3.449, 11.463, 10.261], [6.086, 12.83, 12.821], [8.486, 1.655, 11.476], [10.731, 3.879, 5.36], [5.726, 3.222, 13.243], [0.499, 8.9, 10.172]]}}, "run_times": ["a learned potential's quench at 0.5 K/ps in LAMMPS, 4 melts to a run, 4 runs (400 atoms): 8,919 to 9,056 s each on 4 vCPUs (AMD EPYC).", "a learned potential's quench of 6 small cells in LAMMPS (83 atoms): 230 s on 4 vCPUs (AMD EPYC).", "r²SCAN-D3 relaxation, 6 runs (83 atoms): 94 to 414 s each on 16 vCPUs (AMD EPYC).", "r²SCAN-D3 single point, 6 runs (83 atoms): 10 to 18 s each on 16 vCPUs (AMD EPYC, Intel Xeon).", "HSE06 single point, 6 runs (83 atoms): 29 to 110 s each on 16 vCPUs (AMD EPYC, Intel Xeon)."]}